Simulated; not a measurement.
{"material": "Cmcm YGe₃(010) on F-43m GaSb(100)", "family": "metals on semiconductors and insulators", "design": {"substrate": "GaSb", "film": "YGe3", "fit": 1}, "method": "One abrupt interface between two stoichiometric slabs in vacuum, at 0 K, with the film strained to the substrate. Indices are on the axes of each space group's standard setting. Each crystal was relaxed beforehand in r²SCAN+rVV10 in VASP. The learned potential PET-MAD ranked its faces and endings, and with D3 chose the arrangement, and but for magnetic metals and some other magnets set the film's thinning and inner displacements and each slab's far face, which DFT holds as they are. r²SCAN+rVV10 in our DFT code (PAW, 480 eV, dipole correction) relaxed up to 6 Å on each side of the interface, and the same atoms of each slab alone, for up to three pairs of endings. The values are those of the pair with the highest work of separation less the cost of its two cuts, which is the potential's less what the bare slabs gain in DFT. That pair's bare substrate is then looked up in a table, made once beforehand, of the slabs that this library's calculations relaxed for the same cut of that face. The lowest in the same cell and on the same k-mesh is taken, unless one on another mesh, or in a smaller cell that tiles this one, is clearly lower. Any with more paired anions is passed over. The table's slab is run as it stands, in this cell and on this k-mesh, and here it's 0.21 J/m² lower than the search's own. So the work of separation, the substrate's bare levels and the dipole are that slab's. The bare film is the search's own, and may not be its lowest. The field that carries the joined cell's band edges to the interface is still fitted with the search's own slab. Band edges are those of the unstrained bulk crystals in HSE06, plus any spin–orbit shift, lined up by the atoms' potentials in each slab's middle, and followed to the interface along any field there. The spin–orbit shifts of GaSb are from r²SCAN in VASP.", "check_against_measurements": {"summary": "The barriers were compared with published measurements on 249 pairs, whatever face was measured and with a pair's two barriers related by its measured gap, and were 0.45 eV off for electrons and 0.53 for holes (root mean square), with the largest misses on wide gaps. Their differences between two substrates under one metal beat predicting none, though for electrons only narrowly without the gaps of over 5 eV, but those between two metals on one substrate didn't: they were 0.44 eV off against 0.38, though 70% of those measured at 0.2 eV or more had the right sign. The works were compared with those of 62 pairs, mostly from liquid drops on ceramics or glass and then raised by 28% (the median by which the solid metals' calculated surface energies exceed their liquids' measured surface tensions), and were 0.76 J/m² too high on average, most of all on nitrides, SiC and diamond, and their differences were worse than predicting none (1.04 against 0.54 J/m²). The dipole is unchecked. Where two metals' barriers were calculated to differ by 0.65 eV or more, the measured difference was typically a third of that, so a ranking of metals is the calculation's, and may not hold in real contacts. The 25 electron barriers that were calculated at 0.6 eV or less, with 1.5 eV or more for holes, were 0.5 eV too low on average. About a fifth of the library was added after this comparison: most of its magnets, ordered alloys and semimetals, every crystal of over 24 atoms, and those with Pr, Nd or a noble gas. Eleven electron barriers with those metals, seven of them Cr's, were then 0.77 eV off, or 0.43 without Cr on BN, which was 2.2 eV too low. Three more were stopped unfinished.", "properties": {"electron barrier": {"bar": "missed, with an error in a change of substrate of 0.63 eV, against a bar of 0.40 and 1.31 for predicting no change", "least_change_taken_as_resolved": "0.65 eV"}, "hole barrier": {"bar": "missed, with an error in a change of substrate of 0.80 eV, against a bar of 0.40 and 1.71 for predicting no change", "least_change_taken_as_resolved": "0.8 eV"}}, "failed": {"a barrier's change between two metals on one substrate": "an error of 0.44 eV, against a bar of 0.40 and 0.38 for predicting no change", "work of separation": "an error in a change of 1.04 J/m², against a bar of 0.45 and 0.54 for predicting no change"}}, "known_limit": "Against measurements of liquid metals on crystals with a gap, this method's works of separation did worse than predicting no change. They are those of ideal, clean faces, and can be many times the measured ones, above all on diamond, SiC and nitrides. Our DFT code often warns that a k-mesh, which is shifted off Γ, lacks the crystal's symmetry. For 107 bulk crystals with that warning, the HSE06 gaps were within 0.1 eV of VASP's. Its effect on the slabs is untested.", "warnings": ["Nothing tests how far the two crystals would react in time, or whether this interface could be grown. Other faces, endings or oxygen contents can give very different values."], "caution": "Some of these results are doubtful; see the notes after them.", "substrate": {"formula": "GaSb", "space_group": "F-43m", "lattice_lengths_A": [6.11, 6.11, 6.11], "face": "(100)", "cells_in_the_ending": 2, "outer_planes_before_relaxing": "Sb, Ga₂ at 1.5 Å", "on_the_relaxed_bare_face": "each element's outermost atom lies at a depth of 0.0 Å for Sb and 0.8 Å for Ga", "hse06_gap_eV": 0.61, "r2scan_rvv10_gap_without_spin_orbit_coupling_eV": 0.49, "spin_orbit_coupling_included": true, "bare_ionisation_energy_eV": 4.49, "bare_electron_affinity_eV": 3.87}, "film": {"formula": "YGe3", "space_group": "Cmcm", "lattice_lengths_A": [3.998, 21.045, 3.886], "face": "(010)", "cells_in_the_ending": 1, "outer_planes_before_relaxing": "Y, Ge at 1.0 Å, Ge at 2.6 Å", "on_the_relaxed_bare_face": "each element's outermost atom lies at a depth of 0.0 Å for Y and 0.7 Å for Ge", "note": "The lattice lengths are the unstrained crystal's, and the bare levels the strained film's.", "bare_work_function_eV": 2.93}, "fit": "5 cells of YGe₃(010) on 4 of GaSb(100), with [10-2] along [01-1], in 74.7 Å² and 144 atoms; the film is strained by −0.6% and −3.4% in the plane and +1.4% along its normal", "values": {"electron_barrier_eV": null, "hole_barrier_eV": null, "work_of_separation_J_per_m2": 1.84, "shortest_distance_across_A": 2.71, "interface_dipole_eV": null}, "standard_errors": {"electron_barrier_eV": null, "hole_barrier_eV": null, "interface_dipole_eV": null}, "definitions": {"electron_barrier_eV": "The substrate's conduction edge less the Fermi level.", "hole_barrier_eV": "The Fermi level less the substrate's valence edge.", "work_of_separation_J_per_m2": "The energy to part the interface into two relaxed slabs, with the film still strained.", "shortest_distance_across_A": "The shortest distance between an atom of the substrate and one of the film.", "interface_dipole_eV": "How far joining raises the film's levels against the substrate's, from where a common vacuum level puts them.", "standard_errors": "Rough allowances for tied endings, a field in a slab, charge in r²SCAN's bands or a semimetal's gap on the k-mesh. They aren't statistical, and leave out the method's own error."}, "search": ["the learned potential PET-MAD, with D3's dispersion, relaxed 64 placings of 6 pairs of endings, and has a work of separation of 1.89 J/m² for this one, against its own bare slabs", "GaSb(100) is made neutral by a partly filled outer plane, and ends, before relaxing and in 2 cells of its face, in Sb, Ga₂ at 1.5 Å", "YGe₃ ends, before relaxing and in one cell of its face, in Y, Ge at 1.0 Å, Ge at 2.6 Å"], "other_endings": null, "bonding": "shortest distance across 2.71 Å (Ge–Sb, the film's atom first); contacts within 1.17 times their covalent radii and 0.7 Å of both atoms' shortest: Ge–Sb 2.7 per nm² at 2.71 Å, Y–Sb 10.7 per nm² at 3.00–3.38 Å, Y–Ga 8.0 per nm² at 3.03–3.26 Å", "structure": {"cell_A": [[0.0, 8.64, 0.0], [-8.64, 0.0, 0.0], [0.0, 0.0, 60.48]], "symbols": "Sb Ga Ga Sb Sb Ga Ga Sb Sb Ga Ga Sb Sb Ga Ga Sb Sb Ga Ga Sb Sb Ga Ga Sb Sb Ga Ga Sb Sb Ga Ga Sb Sb Ga Ga Sb Sb Ga Ga Sb Sb Ga Ga Sb Sb Ga Ga Sb Sb Ga Ga Sb Sb Ga Ga Sb Sb Ga Ga Sb Sb Ga Ga Sb Ge Ge Ge Ge Y Ge Ge Y Ge Ge Ge Ge Y Ge Ge Y Ge Ge Ge Ge Y Ge Ge Y Ge Ge Ge Ge Y Ge Ge Y Ge Ge Ge Ge Y Ge Ge Y Ge Ge Ge Ge Y Ge Ge Y Ge Ge Ge Ge Y Ge Ge Y Ge Ge Ge Ge Y Ge Ge Y Ge Ge Ge Ge Y Ge Ge Y Ge Ge Ge Ge Y Ge Ge Y", "substrate_atoms": 64, "positions_from_the_learned_potential_A": [[-6.57, 4.32, 7.78], [-2.16, 7.05, 9.76], [-2.15, 1.58, 9.76], [-8.64, 2.16, 11.18], [-8.64, 6.49, 11.18], [-8.62, 0.0, 12.74], [-0.02, 4.33, 12.73], [-6.48, 4.32, 14.27], [-2.16, 4.32, 14.27], [-6.48, 2.16, 15.79], [-6.48, 6.48, 15.79], [-0.0, 2.16, 17.32], [-0.0, 6.48, 17.32], [-4.32, 4.32, 18.85], [0.0, 4.32, 18.85], [-6.48, 4.32, 20.37], [-2.16, 4.32, 20.37], [-6.48, 2.16, 21.9], [-2.16, 2.16, 21.9], [0.0, 2.16, 23.43], [-0.0, 6.48, 23.43], [-4.32, 4.32, 24.96], [0.0, 4.32, 24.96], [-6.48, 4.32, 26.48], [-2.16, 4.32, 26.48], [-2.06, 6.41, 28.09], [-2.05, 2.21, 27.97], [-8.63, 2.17, 29.62], [-8.64, 6.48, 29.86], [-0.73, 0.14, 31.26], [-7.87, 4.18, 31.26], [-3.13, 3.86, 32.13], [-2.25, 0.0, 7.78], [-6.48, 2.73, 9.76], [-6.47, 5.9, 9.76], [-4.32, 6.48, 11.18], [-4.32, 2.17, 11.18], [-4.3, 4.32, 12.74], [-4.34, 0.01, 12.73], [-2.16, 0.0, 14.27], [-6.48, 0.0, 14.27], [-2.16, 6.48, 15.79], [-2.16, 2.16, 15.79], [-4.32, 6.48, 17.32], [-4.32, 2.16, 17.32], [0.0, 0.0, 18.85], [-4.32, 0.0, 18.85], [-2.16, 8.64, 20.37], [-6.48, 0.0, 20.37], [-2.16, 6.48, 21.9], [-6.48, 6.48, 21.9], [-4.32, 6.48, 23.43], [-4.32, 2.16, 23.43], [0.0, 0.0, 24.96], [-4.32, 0.0, 24.96], [-2.16, 0.0, 26.48], [-6.48, 0.0, 26.48], [-6.58, 2.11, 27.96], [-6.59, 6.55, 28.08], [-4.32, 6.48, 29.5], [-4.32, 2.14, 29.3], [-5.34, 4.27, 30.66], [-3.26, 0.02, 30.67], [-5.45, 0.55, 32.13], [-7.74, 3.92, 52.7], [-8.61, 6.51, 52.69], [-7.75, 3.92, 50.21], [-8.61, 6.52, 50.19], [-6.88, 5.65, 47.9], [-0.83, 4.79, 46.87], [-8.61, 6.52, 45.29], [-7.75, 3.92, 44.27], [-0.83, 4.79, 42.0], [-6.88, 5.65, 41.97], [-0.83, 4.79, 39.52], [-6.88, 5.65, 39.5], [-8.61, 6.52, 37.24], [-7.72, 3.93, 36.18], [-6.84, 5.7, 34.59], [-6.02, 3.14, 33.64], [-4.28, 2.19, 52.7], [-5.15, 4.78, 52.69], [-4.29, 2.19, 50.21], [-5.15, 4.79, 50.19], [-3.43, 3.92, 47.9], [-6.02, 3.06, 46.87], [-5.15, 4.79, 45.29], [-4.29, 2.19, 44.27], [-6.02, 3.06, 42.0], [-3.43, 3.92, 41.97], [-6.02, 3.06, 39.52], [-3.43, 3.92, 39.5], [-5.17, 4.79, 37.26], [-4.29, 2.2, 36.33], [-3.45, 3.92, 34.8], [-2.56, 1.25, 33.62], [-0.83, 0.47, 52.7], [-1.69, 3.05, 52.69], [-0.84, 0.47, 50.21], [-1.69, 3.07, 50.19], [-8.61, 2.19, 47.9], [-2.56, 1.33, 46.87], [-1.7, 3.06, 45.29], [-0.83, 0.47, 44.27], [-2.56, 1.33, 42.0], [-8.61, 2.2, 41.97], [-2.56, 1.33, 39.52], [-8.61, 2.19, 39.5], [-1.67, 3.06, 37.24], [-0.86, 0.47, 36.19], [-8.62, 2.2, 34.58], [-7.79, 8.24, 33.77], [-6.01, 7.38, 52.7], [-6.88, 1.33, 52.69], [-6.02, 7.38, 50.21], [-6.88, 1.34, 50.19], [-5.15, 0.47, 47.9], [-7.75, 8.24, 46.87], [-6.88, 1.33, 45.29], [-6.02, 7.38, 44.27], [-7.74, 8.24, 42.0], [-5.15, 0.47, 41.97], [-7.75, 8.24, 39.52], [-5.15, 0.47, 39.5], [-6.91, 1.33, 37.24], [-6.02, 7.35, 36.27], [-5.14, 0.47, 34.8], [-4.29, 6.52, 33.54], [-2.56, 5.65, 52.7], [-3.42, 8.24, 52.69], [-2.56, 5.65, 50.21], [-3.42, 8.25, 50.19], [-1.7, 7.38, 47.9], [-4.29, 6.52, 46.87], [-3.43, 8.24, 45.29], [-2.56, 5.65, 44.27], [-4.29, 6.52, 42.0], [-1.7, 7.38, 41.97], [-4.29, 6.51, 39.52], [-1.7, 7.38, 39.5], [-3.42, 8.24, 37.26], [-2.56, 5.68, 36.27], [-1.75, 7.34, 34.6], [-0.79, 4.8, 33.77]], "relaxed_positions_A": [[-6.57, 4.32, 7.78], [-2.16, 7.05, 9.76], [-2.15, 1.58, 9.76], [-8.64, 2.16, 11.18], [-8.64, 6.49, 11.18], [-8.62, 0.0, 12.74], [-0.02, 4.33, 12.73], [-6.48, 4.32, 14.27], [-2.16, 4.32, 14.27], [-6.48, 2.16, 15.79], [-6.48, 6.48, 15.79], [0.0, 2.16, 17.32], [0.0, 6.48, 17.32], [-4.32, 4.32, 18.85], [0.0, 4.32, 18.85], [-6.48, 4.32, 20.37], [-2.16, 4.32, 20.37], [-6.48, 2.16, 21.9], [-2.16, 2.16, 21.9], [0.0, 2.16, 23.43], [0.0, 6.48, 23.43], [-4.32, 4.32, 24.96], [0.0, 4.32, 24.96], [-6.48, 4.32, 26.48], [-2.16, 4.32, 26.48], [-2.06, 6.41, 28.07], [-2.04, 2.21, 27.97], [-8.63, 2.17, 29.64], [-8.64, 6.48, 29.82], [-0.73, 0.12, 31.27], [-7.88, 4.21, 31.28], [-3.11, 3.88, 32.12], [-2.25, 0.0, 7.78], [-6.48, 2.73, 9.76], [-6.47, 5.9, 9.76], [-4.32, 6.48, 11.18], [-4.32, 2.17, 11.18], [-4.3, 4.32, 12.74], [-4.34, 0.01, 12.73], [-2.16, 0.0, 14.27], [-6.48, 0.0, 14.27], [-2.16, 6.48, 15.79], [-2.16, 2.16, 15.79], [-4.32, 6.48, 17.32], [-4.32, 2.16, 17.32], [0.0, 0.0, 18.85], [-4.32, 0.0, 18.85], [-2.16, 8.64, 20.37], [-6.48, 0.0, 20.37], [-2.16, 6.48, 21.9], [-6.48, 6.48, 21.9], [-4.32, 6.48, 23.43], [-4.32, 2.16, 23.43], [0.0, 0.0, 24.96], [-4.32, 0.0, 24.96], [-2.16, 0.0, 26.48], [-6.48, 0.0, 26.48], [-6.58, 2.12, 27.97], [-6.58, 6.55, 28.07], [-4.32, 6.49, 29.48], [-4.31, 2.16, 29.32], [-5.34, 4.31, 30.7], [-3.27, 0.02, 30.71], [-5.49, 0.5, 32.13], [-7.75, 3.92, 52.72], [-8.61, 6.51, 52.7], [-7.75, 3.92, 50.23], [-8.61, 6.52, 50.2], [-6.89, 5.65, 47.91], [-0.84, 4.78, 46.89], [-8.62, 6.51, 45.31], [-7.75, 3.92, 44.29], [-0.84, 4.79, 42.01], [-6.89, 5.65, 41.99], [-0.84, 4.78, 39.54], [-6.89, 5.65, 39.52], [-8.62, 6.51, 37.26], [-7.73, 3.93, 36.2], [-6.85, 5.69, 34.64], [-6.03, 3.12, 33.65], [-4.29, 2.19, 52.72], [-5.16, 4.78, 52.7], [-4.3, 2.19, 50.23], [-5.16, 4.79, 50.2], [-3.43, 3.92, 47.91], [-6.03, 3.06, 46.89], [-5.16, 4.78, 45.31], [-4.3, 2.19, 44.29], [-6.02, 3.06, 42.01], [-3.43, 3.92, 41.99], [-6.02, 3.06, 39.54], [-3.43, 3.92, 39.52], [-5.17, 4.79, 37.27], [-4.3, 2.19, 36.31], [-3.46, 3.93, 34.81], [-2.56, 1.26, 33.64], [-0.83, 0.46, 52.72], [-1.7, 3.05, 52.7], [-0.84, 0.46, 50.23], [-1.7, 3.06, 50.2], [-8.62, 2.19, 47.91], [-2.57, 1.33, 46.89], [-1.7, 3.06, 45.31], [-0.84, 0.46, 44.29], [-2.57, 1.33, 42.01], [-8.62, 2.19, 41.99], [-2.57, 1.33, 39.54], [-8.62, 2.19, 39.52], [-1.68, 3.06, 37.24], [-0.87, 0.46, 36.2], [-8.62, 2.19, 34.63], [-7.8, 8.24, 33.81], [-6.02, 7.38, 52.72], [-6.88, 1.32, 52.7], [-6.03, 7.37, 50.23], [-6.89, 1.33, 50.2], [-5.16, 0.46, 47.91], [-7.75, 8.24, 46.89], [-6.89, 1.33, 45.31], [-6.02, 7.38, 44.29], [-7.75, 8.24, 42.01], [-5.16, 0.46, 41.99], [-7.75, 8.24, 39.54], [-5.16, 0.46, 39.52], [-6.91, 1.33, 37.24], [-6.02, 7.35, 36.29], [-5.14, 0.45, 34.81], [-4.3, 6.51, 33.6], [-2.56, 5.65, 52.72], [-3.43, 8.24, 52.7], [-2.57, 5.65, 50.23], [-3.43, 8.25, 50.2], [-1.7, 7.38, 47.91], [-4.3, 6.51, 46.89], [-3.43, 8.24, 45.31], [-2.57, 5.65, 44.29], [-4.3, 6.51, 42.01], [-1.7, 7.38, 41.99], [-4.3, 6.51, 39.54], [-1.71, 7.38, 39.52], [-3.42, 8.24, 37.28], [-2.57, 5.68, 36.29], [-1.75, 7.34, 34.64], [-0.8, 4.79, 33.81]], "largest_force_eV_per_A": 0.031}, "notes_on_the_results": {"warnings": ["The slab of GaSb carries a field. The values are less sure for that.", "Alone, the slab of GaSb has states deep in its gap, as a face that isn't fully reconstructed does. Its bare levels, the dipole and the work may therefore be far from a real surface's, and so may the line-up where the crystals hardly bond.", "The crystals have begun to react or mix, and the values include that. These atoms have lost at least half of their shortest bonds to their own crystal, and are bonded to the other: 2 Sb of GaSb (from Ga to Ge).", "Alone, the slab of GaSb has rearranged, moving an atom of Ga by 2.5 Å. Its bare levels are that slab's, and the work is measured against it.", "The method joins the film to the table's slab again only where under 0.5 J/m² of work is left, so this joined cell is the search's own, and may not be the lowest. A lower one would have a higher work, and could have another line-up and dipole.", "The comparison with measurements had each search's own bare slabs and joined cell, so it doesn't test a work that is found this way."], "why_null": "Values of electron_barrier_eV, hole_barrier_eV, interface_dipole_eV and other_endings that aren't known to be sound are left out."}, "run_times": ["structure search with the learned potential PET-MAD and D3 (144 atoms): 334 s on 16 vCPUs (AMD EPYC).", "r²SCAN+rVV10 potentials and edges of a bulk crystal in our DFT code (2 atoms): 4 s on 16 vCPUs (AMD EPYC).", "HSE06 band edges of a bulk crystal in our DFT code (2 atoms): 8 s on 16 vCPUs (AMD EPYC).", "r²SCAN+rVV10 relaxation of a slab in our DFT code, 6 runs (64 to 144 atoms): 155 to 593 s each on 16 vCPUs (Intel Xeon).", "r²SCAN+rVV10 single point of a slab in our DFT code, 3 runs (144 atoms): 226 to 550 s each on 60 vCPUs (AMD EPYC, Intel Xeon).", "r²SCAN+rVV10 single point of a slab in our DFT code, 3 runs (64 to 80 atoms): 79 to 217 s each on 16 vCPUs (AMD EPYC, Intel Xeon).", "r²SCAN+rVV10 relaxation of a slab in our DFT code (80 atoms): 521 s on 16 vCPUs (Intel Xeon).", "r²SCAN+rVV10 single point of a slab in our DFT code (80 atoms): 349 s on 16 vCPUs (AMD EPYC).", "r²SCAN+rVV10 single point of the table's slab in our DFT code (64 atoms): 89 s on 16 vCPUs (Intel Xeon).", "HSE06 band edges of GaSb, at listed points and over the zone, in our DFT code (2 atoms): 11 s on 16 vCPUs (AMD EPYC)."]}